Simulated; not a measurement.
{"property": "segregation of a dopant, solute or vacancy to a planar fault", "host": "ZnS", "host_structure": "zinc-blende", "fault": "intrinsic stacking fault on (1 1 1)", "guest": "F on a site of S, at a charge of +1", "series": ["Guests on sites of S at the intrinsic stacking fault on (1 1 1) in zinc-blende ZnS"], "definition": "A segregation energy is that of the cell with the guest at a site, less that with it at the reference, 12.1 Å from the fault's middle. A negative one means that the fault binds the guest. The cell has a uniform background of opposite charge, and no free carriers. The record is for this charge alone, which needn't be the stable one. The fault is polar: in r²SCAN an electron's potential energy steps by +0.022 eV across it, as the height rises towards the cation face. So a positive guest lies 0.022 eV higher anywhere below the fault, until free carriers screen the step. Its energies are shifted to count from the crystal on the other side, with the repeated cell's own field taken out. Every method takes r²SCAN's step, so they agree more than they otherwise would.", "method": "r²SCAN, with plane waves and PAW, in a fixed periodic cell of 192 sites, in which the faults lie 25 Å apart and the guest 13.2 Å from its images. The learned potential PET-MAD, which knows no charge, relaxed 24 starts, with the guest or its neighbours pushed off each site. r²SCAN relaxed every atom, from each ideal site and from a form off it, and from six pushes of the guest or a neighbour, shaken and without symmetry. The plane waves faded out smoothly about a cutoff of 570 eV, with Gaussian smearing of 0.01 eV, and energies are taken to zero width. The k-mesh was 2×2×1, shifted off Γ. The DFT code's search for lower electronic states ran on each final structure, and included magnetic ones. HSE06 and PBEsol repeated the main sites as single points on r²SCAN's structures, at 510 and 510 eV. The structures were scaled by 0.994 for PBEsol, which brings the pure host to that functional's own volume. There is no spin–orbit coupling, and no vibration or temperature. Neighbours are listed out to 2.85 Å, or to 1.22 times the nearest one's distance if that is more.", "known_errors": "No segregation energy has been checked against a measurement. Wider or longer cells moved ten guests' energies by 0.003 eV (3%) on average, and at most by 0.019. A search with about three times the starts, and harder shakes, changed one of 32 cases drawn at random by over 0.01 eV: an interstitial H, by 0.08. None of those guests had a lone pair.", "segregation_energy_on_the_site_nearest_the_fault's_middle_eV": {"r2SCAN": -0.007, "HSE06": -0.002, "PBEsol": -0.012}, "agreement": "A method is within 0.01 of zero, so the sign is unsure. They span 0.01, or 143% of their mean size.", "lowest_site_near_the_fault": {"height_ang": 2.73, "segregation_energy_eV": {"r2SCAN": -0.02, "HSE06": -0.019, "PBEsol": -0.026}}, "sites": [{"height_ang": -0.39, "segregation_energy_eV": {"r2SCAN": -0.007, "HSE06": -0.002, "PBEsol": -0.012}, "r2SCAN": {"without_the_guest": {"stacking": "hexagonal", "neighbours_ang": "4 Zn at 2.337", "bader_charge_e": -0.98}, "neighbours_ang": "2 Zn at 2.189, 1 Zn at 2.215", "move_off_the_site_ang": 0.45, "bader_charge_e": -0.8, "gap_on_a_mesh_that_misses_the_band_edges_eV": 2.86}}, {"height_ang": 2.73, "segregation_energy_eV": {"r2SCAN": -0.02, "HSE06": -0.019, "PBEsol": -0.026}, "r2SCAN": {"without_the_guest": {"stacking": "hexagonal", "neighbours_ang": "4 Zn at 2.335", "bader_charge_e": -0.97}, "neighbours_ang": "2 Zn at 2.192, 1 Zn at 2.205", "move_off_the_site_ang": 0.45, "bader_charge_e": -0.8, "gap_on_a_mesh_that_misses_the_band_edges_eV": 2.87}}, {"height_ang": -3.51, "segregation_energy_eV": {"r2SCAN": 0.02}, "r2SCAN": {"without_the_guest": {"stacking": "cubic", "neighbours_ang": "4 Zn at 2.336", "bader_charge_e": -0.97}, "neighbours_ang": "2 Zn at 2.051", "move_off_the_site_ang": 0.45, "bader_charge_e": -0.8, "gap_on_a_mesh_that_misses_the_band_edges_eV": 2.93}}, {"height_ang": 5.84, "segregation_energy_eV": {"r2SCAN": -0.006}, "r2SCAN": {"without_the_guest": {"stacking": "cubic", "neighbours_ang": "4 Zn at 2.334", "bader_charge_e": -0.97}, "neighbours_ang": "2 Zn at 2.046", "move_off_the_site_ang": 0.45, "bader_charge_e": -0.8, "gap_on_a_mesh_that_misses_the_band_edges_eV": 2.97}}, {"height_ang": -9.74, "segregation_energy_eV": {"r2SCAN": 0.022}, "r2SCAN": {"without_the_guest": {"stacking": "cubic", "neighbours_ang": "4 Zn at 2.334", "bader_charge_e": -0.97}, "neighbours_ang": "2 Zn at 2.192, 1 Zn at 2.218", "move_off_the_site_ang": 0.42, "bader_charge_e": -0.8, "gap_on_a_mesh_that_misses_the_band_edges_eV": 2.79}}, {"height_ang": 12.07, "role": "the reference", "stands_at_eV": 0.0, "r2SCAN": {"without_the_guest": {"stacking": "cubic", "neighbours_ang": "4 Zn at 2.334", "bader_charge_e": -0.97}, "neighbours_ang": "2 Zn at 2.052", "move_off_the_site_ang": 0.44, "bader_charge_e": -0.8, "gap_on_a_mesh_that_misses_the_band_edges_eV": 2.91}}], "clean_fault_r2SCAN": {"energy_mJ_per_m2": 12.4, "expansion_along_the_normal_ang": 0.019, "volume_for_each_site_ang3": 19.59}, "perfect_crystal_r2SCAN": {"space_group": "F-43m (216)", "unstrained_cell_to_which_the_indices_refer": {"a_ang": 5.39, "b_ang": 5.39, "c_ang": 5.39, "alpha": 90.0, "beta": 90.0, "gamma": 90.0}, "bulk_modulus_at_fixed_shape_and_sites_GPa": 79, "unstrained_gap_eV": 2.71}, "structures_r2SCAN": {"about": "The atoms are those nearest the guest, in Å from it, with z along the fault's normal.", "cell_ang": [[11.435, -6.602, 0.0], [0.0, 13.203, 0.0], [0.0, 0.0, 24.915]], "at_a_height_of_-0.39_ang": ["F 0.000 0.000 0.000", "Zn 0.303 -1.985 0.869", "Zn -1.568 1.256 0.870", "Zn 0.291 0.168 -2.189", "Zn 2.696 1.557 1.089", "S -1.572 -3.082 0.113", "S -3.455 0.180 0.113", "S 0.349 -2.003 -2.943", "S -1.560 1.304 -2.943", "S 0.374 -1.947 3.190", "S -1.499 1.298 3.190", "S 2.248 -3.015 0.127", "S -1.487 3.455 0.127", "S 2.214 1.278 -2.892", "Zn 0.366 0.211 4.049", "Zn -3.477 -2.007 0.928", "Zn -1.577 -3.113 -2.227", "Zn -3.485 0.191 -2.227", "S 2.270 3.551 0.128", "S 4.210 0.191 0.128", "S 2.300 1.328 3.296"], "at_the_reference": ["F 0.000 0.000 0.000", "Zn -0.253 1.956 0.565", "Zn 1.568 -1.197 0.565", "Zn -0.301 -0.174 -2.954", "Zn -2.565 -1.481 0.698", "S 1.598 3.097 -0.238", "S 3.481 -0.164 -0.238", "S -0.317 1.985 2.875", "S 1.561 -1.267 2.875", "S 1.544 -3.402 -0.227", "S -2.174 3.038 -0.227", "S 1.622 0.937 -3.342", "S -2.220 -1.282 2.914", "Zn 3.516 2.030 0.558", "S -0.318 -2.402 -3.334", "S -2.239 0.926 -3.334", "Zn 1.595 0.921 3.692", "S -2.214 -3.505 -0.247", "S -4.143 -0.165 -0.247"]}, "run_times": ["r²SCAN relaxation of the perfect crystal, in the DFT code (2 atoms): 7 s on 8 vCPUs (AMD EPYC).", "r²SCAN relaxation of a fault, with single points of it and of the perfect crystal, in the DFT code, 2 runs (16 to 28 atoms): 29 to 82 s each on 16 vCPUs (AMD EPYC).", "a search of a guest's sites and forms on the learned potential PET-MAD (192 atoms): 58 s on 16 vCPUs (Intel Xeon).", "r²SCAN runs of the wide cell without a guest, in the DFT code, 2 runs (192 atoms): 54 to 81 s each on 16 vCPUs (AMD EPYC, AMD EPYC 9755).", "r²SCAN relaxation and single point of a guest at one site, in the DFT code, 48 runs (192 atoms): 690 to 1,635 s each on 16 vCPUs (AMD EPYC 9755, Intel Xeon 6975P-C, Intel Xeon Platinum 8124M, Intel Xeon Platinum 8488C).", "HSE06 single points on r²SCAN's structures, in the DFT code (192 atoms): 98 s on one H100.", "PBEsol search for the perfect crystal's volume, in the DFT code (2 atoms): 4 s on 8 vCPUs (AMD EPYC).", "PBEsol single points on r²SCAN's structures, in the DFT code, 3 runs (192 atoms): 230 to 293 s each on 16 vCPUs (AMD EPYC 9755, Intel Xeon 6975P-C)."]}